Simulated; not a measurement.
{"series": "The cleavage of wurtzite crystals on (1 0 -1 0), with H between sites, 1 in 4 cells", "what_changes": "the crystal", "about": "These values are gathered from the members' own records, and the series may have further members that aren't given here. A pair of members is compared in the methods that have both. The methods disagree on it if two put it in opposite orders, each by more than any stated margin, and it's otherwise too close to tell if one is within that margin. Signs are counted likewise. A percentage is null where the mean size is within the margin. Agreement between methods doesn't show that they're right.", "quantities": [{"quantity": "the change in the relaxed work of separation, in eV for each guest", "methods_and_checks": ["The work of separation is the energy to part the crystal at a cut, per unit area, and so is the sum of the two new faces' energies. The rigid one moves the two sides apart with no atom relaxed, and the traction is its slope with the opening. The relaxed work's change for each guest is the guest's energy on the new face less that in the crystal, which is the segregation energy in Rice and Wang's theory of embrittlement. A negative one weakens the crystal. The number of guests is fixed, as in a fast fracture, and every cell is neutral. r²SCAN relaxed a member in VASP 6.6.1 (a patched build), and any other functional is a single point on its structures, strained to its own lattice but for HSE06 and r²SCAN+rVV10. Values of this sort haven't been checked against measurements."], "members": [{"member": "AlN", "note": "The clean slab's relaxation reaches its held middle, whose bonds changed by up to 1.4% and whose forces reach 0.5 eV/Å. So a thicker slab may give a lower work.", "r2SCAN": -3.1, "PBEsol": -2.95, "r2SCAN+rVV10": -3.11, "HSE06": -3.19}, {"member": "GaN", "note": "From either of two starts, a single point for PBEsol's value kept under half the moments of the state that it repeats, so it may be another magnetic state's.", "r2SCAN": -3.58, "PBEsol": -3.22, "r2SCAN+rVV10": -3.62, "HSE06": -3.77}], "agreement": {"margin": 0.03, "all methods": {"on_each_member's_sign": {"agree": 2, "disagree": 0}, "on_each_pair's_order": {"agree": 1, "disagree": 0}}, "PBEsol against r2SCAN": {"on_each_member's_sign": {"agree": 2, "disagree": 0}, "on_each_pair's_order": {"agree": 1, "disagree": 0}, "mean_difference": 0.255, "mean_absolute_difference_as_percent_of_the_mean_size": 7.6, "mean_absolute_difference_in_changes_between_members_as_percent_of_their_mean_size": 43.7}, "r2SCAN+rVV10 against r2SCAN": {"on_each_member's_sign": {"agree": 2, "disagree": 0}, "on_each_pair's_order": {"agree": 1, "disagree": 0}, "mean_difference": -0.025, "mean_absolute_difference_as_percent_of_the_mean_size": 0.7, "mean_absolute_difference_in_changes_between_members_as_percent_of_their_mean_size": 6.3}, "HSE06 against r2SCAN": {"on_each_member's_sign": {"agree": 2, "disagree": 0}, "on_each_pair's_order": {"agree": 1, "disagree": 0}, "mean_difference": -0.14, "mean_absolute_difference_as_percent_of_the_mean_size": 4.2, "mean_absolute_difference_in_changes_between_members_as_percent_of_their_mean_size": 20.8}}}, {"quantity": "the change in the peak of the rigid traction, in per cent", "methods_and_checks": ["The work of separation is the energy to part the crystal at a cut, per unit area, and so is the sum of the two new faces' energies. The rigid one moves the two sides apart with no atom relaxed, and the traction is its slope with the opening. The relaxed work's change for each guest is the guest's energy on the new face less that in the crystal, which is the segregation energy in Rice and Wang's theory of embrittlement. A negative one weakens the crystal. The number of guests is fixed, as in a fast fracture, and every cell is neutral. r²SCAN relaxed a member in VASP 6.6.1 (a patched build), and any other functional is a single point on its structures, strained to its own lattice but for HSE06 and r²SCAN+rVV10. Values of this sort haven't been checked against measurements."], "members": [{"member": "AlN", "note": "The clean slab's relaxation reaches its held middle, whose bonds changed by up to 1.4% and whose forces reach 0.5 eV/Å. So a thicker slab may give a lower work.", "r2SCAN": -3.5, "PBEsol": -3.1, "r2SCAN+rVV10": -3.4}, {"member": "GaN", "note": "From either of two starts, a single point for PBEsol's value kept under half the moments of the state that it repeats, so it may be another magnetic state's.", "r2SCAN": -13.5, "PBEsol": -13.8, "r2SCAN+rVV10": -13.1}], "agreement": {"margin": 1.0, "all methods": {"on_each_member's_sign": {"agree": 2, "disagree": 0}, "on_each_pair's_order": {"agree": 1, "disagree": 0}}, "PBEsol against r2SCAN": {"on_each_member's_sign": {"agree": 2, "disagree": 0}, "on_each_pair's_order": {"agree": 1, "disagree": 0}, "mean_difference": 0.05, "mean_absolute_difference_as_percent_of_the_mean_size": 4.1, "mean_absolute_difference_in_changes_between_members_as_percent_of_their_mean_size": 7.0}, "r2SCAN+rVV10 against r2SCAN": {"on_each_member's_sign": {"agree": 2, "disagree": 0}, "on_each_pair's_order": {"agree": 1, "disagree": 0}, "mean_difference": 0.25, "mean_absolute_difference_as_percent_of_the_mean_size": 2.9, "mean_absolute_difference_in_changes_between_members_as_percent_of_their_mean_size": 3.0}}}]}